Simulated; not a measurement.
{"series": "Single impacts of Ar on Si(100)-(2×1), with one F on each dimer atom, along the normal, aimed at a point 0.1 Å from the middle of the widest gap between the top atoms", "what_changes": "the impact's energy", "about": "These values are gathered from the members' own records, and the series may have further members that aren't given here. A pair of members is compared in the methods that have both. The methods disagree on it if two put it in opposite orders, each by more than any stated margin, and it's otherwise too close to tell if one is within that margin. Signs are counted likewise. A percentage is null where the mean size is within the margin. Agreement between methods doesn't show that they're right.", "quantities": [{"quantity": "the share of its energy that the projectile takes away, in %", "methods_and_checks": ["Each value is from one trajectory of a neutral atom into a slab at rest, by Born–Oppenheimer dynamics in VASP in the functional that is named. It hasn't been checked against measurements. The periodic cells are small, which can change what leaves and the damage. Such cells were tested against much larger ones with Ar, on a learned potential. Where either cell lost an atom off its top, both lost as many in about 70%. The counts of broken bonds differed by 28% of their mean. Bonds are judged by distance."], "members": [{"member": "15 eV", "note": "In r²SCAN: The Ar is reflected, and keeps 0.86 eV (5.7% of its energy). Nothing else leaves within 537 fs. Its own record lists a doubt.", "r²SCAN": 5.7}, {"member": "25 eV", "note": "In r²SCAN: The Ar hasn't left by the end, when it's 3.4 Å beneath the host's top, with 0.0 eV of kinetic energy. Nothing leaves within 556 fs. The impact reaches the slab's back, so the slab wasn't relaxed. Its own record lists a doubt.", "r²SCAN": 0.0}, {"member": "35 eV", "note": "In r²SCAN: The Ar hasn't left by the end, when it's 3.4 Å beneath the host's top, with 0.0 eV of kinetic energy. Knocked out through the back: Si. The impact reaches the slab's back, so the slab wasn't relaxed. Its own record lists a doubt.", "r²SCAN": 0.0}, {"member": "50 eV", "note": "In r²SCAN: The Ar hasn't left by the end, when it's 3.1 Å beneath the host's top, with 0.0 eV of kinetic energy. Knocked out through the back: Si. The impact reaches the slab's back, so the slab wasn't relaxed. Its own record lists a doubt.", "r²SCAN": 0.0}, {"member": "75 eV", "note": "In r²SCAN: The Ar hasn't left by the end, when it's 3.2 Å beneath the host's top, with 0.1 eV of kinetic energy. Knocked out through the back: Si. The impact reaches the slab's back, so the slab wasn't relaxed. Its own record lists a doubt.", "r²SCAN": 0.0}]}, {"quantity": "the projectile's greatest depth beneath the host's highest atom, in Å", "methods_and_checks": ["Each value is from one trajectory of a neutral atom into a slab at rest, by Born–Oppenheimer dynamics in VASP in the functional that is named. It hasn't been checked against measurements."], "members": [{"member": "15 eV", "note": "Its own record lists a doubt.", "r²SCAN": 1.17}, {"member": "25 eV", "note": "Its own record lists a doubt.", "r²SCAN": 3.62}, {"member": "35 eV", "note": "Its own record lists a doubt.", "r²SCAN": 3.69}, {"member": "50 eV", "note": "Its own record lists a doubt.", "r²SCAN": 3.51}, {"member": "75 eV", "note": "Its own record lists a doubt.", "r²SCAN": 3.76}]}, {"quantity": "the greatest kinetic energy of any of the slab's atoms, in eV", "methods_and_checks": ["Each value is from one trajectory of a neutral atom into a slab at rest, by Born–Oppenheimer dynamics in VASP in the functional that is named. It hasn't been checked against measurements."], "members": [{"member": "15 eV", "note": "Its own record lists a doubt.", "r²SCAN": 2.88}, {"member": "25 eV", "note": "Its own record lists a doubt.", "r²SCAN": 11.71}, {"member": "35 eV", "note": "Its own record lists a doubt.", "r²SCAN": 21.49}, {"member": "50 eV", "note": "Its own record lists a doubt.", "r²SCAN": 36.1}, {"member": "75 eV", "note": "Its own record lists a doubt.", "r²SCAN": 60.13}]}, {"quantity": "the potential energy at the step with the greatest force on the projectile, in eV", "methods_and_checks": ["Single points in VASP on structures from one r²SCAN trajectory for each member, counted from the slab at rest and the projectile far away. All the methods share those structures, and what an impact leaves is partly chance, so their agreement doesn't make a jump between members a trend. No such energy has been checked against a measurement."], "members": [{"member": "15 eV", "note": "Its own record lists a doubt.", "r²SCAN": 9.02, "r²SCAN+rVV10": 8.83, "PBEsol": 8.21, "RPBE": 9.38}, {"member": "25 eV", "note": "Its own record lists a doubt.", "r²SCAN": 13.94, "r²SCAN+rVV10": 13.76, "PBEsol": 13.04, "RPBE": 14.4}, {"member": "35 eV", "note": "Its own record lists a doubt.", "r²SCAN": 18.2, "r²SCAN+rVV10": 18.02, "PBEsol": 17.23, "RPBE": 18.68}, {"member": "50 eV", "note": "Its own record lists a doubt.", "r²SCAN": 24.22, "r²SCAN+rVV10": 24.05, "PBEsol": 23.18, "RPBE": 24.72}, {"member": "75 eV", "note": "Its own record lists a doubt.", "r²SCAN": 35.1, "r²SCAN+rVV10": 34.93, "PBEsol": 33.91, "RPBE": 35.6}], "agreement": {"margin": 0.2, "all methods": {"on_each_member's_sign": {"agree": 5, "disagree": 0}, "on_each_pair's_order": {"agree": 10, "disagree": 0}}, "r²SCAN+rVV10 against r²SCAN": {"on_each_member's_sign": {"agree": 5, "disagree": 0}, "on_each_pair's_order": {"agree": 10, "disagree": 0}, "mean_difference": -0.178, "mean_absolute_difference_as_percent_of_the_mean_size": 0.9, "mean_absolute_difference_in_changes_between_members_as_percent_of_their_mean_size": 0.1}, "PBEsol against r²SCAN": {"on_each_member's_sign": {"agree": 5, "disagree": 0}, "on_each_pair's_order": {"agree": 10, "disagree": 0}, "mean_difference": -0.982, "mean_absolute_difference_as_percent_of_the_mean_size": 4.9, "mean_absolute_difference_in_changes_between_members_as_percent_of_their_mean_size": 1.4}, "RPBE against r²SCAN": {"on_each_member's_sign": {"agree": 5, "disagree": 0}, "on_each_pair's_order": {"agree": 10, "disagree": 0}, "mean_difference": 0.46, "mean_absolute_difference_as_percent_of_the_mean_size": 2.3, "mean_absolute_difference_in_changes_between_members_as_percent_of_their_mean_size": 0.5}}}]}